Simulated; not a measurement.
{"formula": "FrAgF4", "space_group": "Immm", "property": "relaxed structure and formation energy", "method": {"name": "r²SCAN", "program": "dft", "known_error": "On oxides and halides in our tests, it missed measured formation enthalpies by 0.07 eV per atom and volumes by 1% on average."}, "notes": ["A learned potential took the relaxation's first steps, and DFT finished it. No distortion of lower symmetry was looked for, except any that an order of spins or orbitals brings, so the crystal may be unstable against one.", "The values with spin–orbit coupling rest on a further run, with no atom moved. All the others leave it out.", "The hull is built from a list of measured and predicted phases of these elements, in the same method. Most of those were relaxed by a learned potential and then loosely by DFT, which in a few left the potential's cell as it was.", "A label such as Ag1 counts that element's sites, in the structure's order.", "The formation energy is relative to bcc Fr (a calculated form, as the solid has never been made), fcc Ag and F₂ molecules.", "Nearly all the compounds of Fr from which the hull is built are copies of like elements' compounds, so a missing competing phase is likelier than usual.", "Francium has no stable isotope, so this crystal is radioactive.", "In our tests on oxides and fluorides of Cu or Ag that is beyond divalent, the gap in r²SCAN was typically 45 to 65% narrower than HSE06's, which may itself be too wide."], "structure": {"cell": {"a": 5.345, "b": 6.514, "c": 13.103}, "sites": [["Fr", "4i", 0, 0, 0.2162], ["Ag", "2b", 0, 0.5, 0.5], ["Ag", "2d", 0.5, 0, 0.5], ["F", "4g", 0, 0.2056, 0], ["F", "4j", 0.5, 0, 0.353], ["F", "8l", 0, 0.2948, 0.3944]], "relaxed_in": "r²SCAN", "before_relaxation": {"source": "a guess, made by putting other elements into another crystal's structure, with its cell estimated from like compounds, by learned potentials and a fit to DFT's volumes", "space_group": "Immm", "cell": {"a": 5.502, "b": 6.631, "c": 12.702}, "sites": [["Fr", "4i", 0, 0, 0.2166], ["Ag", "2b", 0, 0.5, 0.5], ["Ag", "2d", 0.5, 0, 0.5], ["F", "4g", 0, 0.2054, 0], ["F", "4j", 0.5, 0, 0.3457], ["F", "8l", 0, 0.296, 0.3895]]}}, "values": {"formation_energy_eV_per_atom": -1.893, "energy_above_hull_meV_per_atom": 8, "band_gap_eV": 2.13, "gap_is_direct": false, "least_direct_gap_eV": 2.3, "density_g_per_cm3": 5.92, "volume_Å3_per_atom": 19.01, "magnetic_order": "none", "formation_energy_with_spin_orbit_eV_per_atom": -1.897, "band_gap_with_spin_orbit_eV": 2.09, "least_direct_gap_with_spin_orbit_eV": 2.18, "dimensions_of_bonding": 3, "is_polar": false, "nearest_neighbours_Å": {"Ag–F": 1.92, "Fr–F": 3.02}, "neighbours": {"Fr": "12 F at 3.02 to 3.38 Å [distorted FrF₁₂ anticuboctahedron]", "Ag1": "4 F at 1.92 Å [AgF₄ square]", "Ag2": "4 F (2 at 1.92 and 2 at 1.93 Å) [AgF₄ square]", "F1": "1 Ag at 1.92 Å and 2 Fr at 3.13 Å", "F2": "1 Ag at 1.93 Å and 4 Fr (2 at 3.22 and 2 at 3.38 Å)", "F3": "1 Ag at 1.92 Å and 3 Fr (1 at 3.02 and 2 at 3.32 Å)"}, "shortest_distances_of_other_pairs_Å": {"Fr–Ag": 3.89}, "lowest_mixture_of_other_formulas": [{"formula": "FrAg2F7", "space_group": "C2/c", "share_of_atoms": 0.417, "formation_energy_eV_per_atom": -1.614, "structure_is_by_analogy": true}, {"formula": "Fr2AgF6", "space_group": "I4/mmm", "share_of_atoms": 0.375, "formation_energy_eV_per_atom": -1.992, "structure_is_by_analogy": true}, {"formula": "FrAgF3", "space_group": "I4/mcm", "share_of_atoms": 0.208, "formation_energy_eV_per_atom": -2.044, "structure_is_by_analogy": true}], "energy_above_that_mixture_meV_per_atom": -48}, "notes_on_the_results": {"notes": ["The crystal lies 8 meV per atom above another structure of this formula, one built by analogy with a form of LiAgF₄, in space group C2/c. That structure has a formation energy of −1.901 eV per atom and 19.8 Å³ per atom, and is listed with 12 atoms in its primitive cell. On its own mesh of k-points, that structure's gap is 1.8 eV in r²SCAN.", "The relaxed crystal is itself among the listed phases, one built by analogy with a form of CsAuF₄.", "No moments survive from a start with parallel spins.", "The band gap is indirect, from the zone-boundary point k = (0.5, 0.5, 0) to the zone-boundary point k = (0, 0, 1). The least direct gap lies at the zone-boundary point k = (0, 0, 1). Here k is in the reciprocal axes of the conventional cell."]}, "run_times": {"relaxation_and_ground_state": ["The learned potential PET-MAD, first guess at the structure, which DFT may not use (12 atoms): 10 s on 4 vCPUs (Intel Xeon).", "r²SCAN single point, 3 runs (12 atoms): from 5 s (32 k-points) to 20 s (48 k-points, spin-polarised) on 4 vCPUs (AMD EPYC), summing to 37 s.", "r²SCAN relaxation (12 atoms, 48 k-points, 6 steps): 31 s on 4 vCPUs (AMD EPYC).", "r²SCAN single point with band energies, 3 runs (12 atoms, 48 k-points): from 20 s (bands at 15 k-points) to 30 s (bands at 63 k-points) on 4 vCPUs (Intel Xeon), summing to 77 s.", "r²SCAN+SOC single point with band energies (12 atoms, 32 k-points, bands at 11 k-points): 15 s on 16 vCPUs (AMD EPYC).", "Together these used 14 vCPU-minutes."]}}